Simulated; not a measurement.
{"material": "Pm-3m RbHgF₃(100) on Fm-3m Cs₂ZrCl₆(100)", "family": "junctions of semiconductors and insulators", "design": {"substrate": "Cs2ZrCl6", "film": "RbHgF3", "fit": 1}, "method": "One abrupt interface between two stoichiometric slabs in vacuum, at 0 K, with the film strained to the substrate. Each crystal was relaxed beforehand in r²SCAN+rVV10 in VASP. The learned potential PET-MAD ranked its faces and endings, and with D3 chose the arrangement, and but for a ferromagnet set the film's thinning and inner displacements and each slab's far face, which DFT holds as they are. r²SCAN+rVV10 in our DFT code (PAW, 480 eV, dipole correction) relaxed up to 6 Å on each side of the interface, and the same atoms of each slab alone, for up to three pairs of endings. The values are those of the pair with the highest work of separation less what its two cuts cost in the potential. Band edges are those of the unstrained bulk crystals in HSE06, plus any spin–orbit shift from r²SCAN in VASP, lined up by the atoms' potentials in each slab's middle, and followed to the interface along any field there.", "check_against_measurements": {"summary": "The valence offsets were compared with published measurements on 103 pairs, whatever face was measured, and the conduction offsets on 40, many of them derived from measured gaps. They were 0.91 and 0.93 eV off (root mean square). Half of the valence offsets were within 0.38 eV, but 19 missed by over 1 eV, and the worst by 3.9 eV. Sorted afterwards, those with a face that is said to be made neutral by a partly filled plane, or with a warning of a field, did no better than predicting no change, and those with a gap of over 6 eV were about 1.2 eV off. The work and the dipole are unchecked. About a fifth of the library was added after this comparison: most of its magnets, ordered alloys and semimetals, every crystal of over 24 atoms, and those with Pr, Nd or a noble gas.", "properties": {"valence offset": {"bar": "missed, with a mean error in a change of 0.92 eV, against a bar of 0.35 and 1.76 for predicting no change", "least_change_taken_as_resolved": "0.95 eV"}, "conduction offset": {"bar": "missed, with a mean error in a change of 0.70 eV, against a bar of 0.35 and 1.42 for predicting no change", "least_change_taken_as_resolved": "0.95 eV"}}}, "known_limit": "An outer plane is only partly filled on Cs₂ZrCl₆(100) (which keeps CsCl of a plane of Cs₂Cl₂). Such a face's bare levels may be far from a real surface's, and so may the line-up where the crystals hardly bond. The comparison with measurements didn't count these among its partly filled polar planes. Where a line on other endings gives only their values, their warnings weren't printed. Such an ending may have a field, charge in its bands, next to no gap or rearranged atoms, as about half of those in a test of junctions did. Our DFT code often warns that a k-mesh, which is shifted off Γ, lacks the crystal's symmetry. For 107 bulk crystals with that warning, the HSE06 gaps were within 0.1 eV of VASP's. Its effect on the slabs is untested.", "warnings": ["Nothing tests whether the two crystals would react, or whether this interface could be grown. Other faces, endings or oxygen contents can give very different values."], "caution": "Some of these results are doubtful; see the notes after them.", "substrate": {"formula": "Cs2ZrCl6", "space_group": "Fm-3m", "lattice_lengths_A": [10.317, 10.317, 10.317], "face": "(100)", "cells_in_the_ending": 1, "outer_planes_before_relaxing": "CsCl, ZrCl₄ at 2.6 Å", "hse06_gap_eV": 4.92, "spin_orbit_coupling_included": true, "bare_ionisation_energy_eV": 6.62, "bare_electron_affinity_eV": 1.69}, "film": {"formula": "RbHgF3", "space_group": "Pm-3m", "lattice_lengths_A": [4.53, 4.53, 4.53], "face": "(100)", "cells_in_the_ending": 1, "outer_planes_before_relaxing": "HgF₂, RbF at 2.3 Å", "hse06_gap_eV": 2.22, "spin_orbit_coupling_included": true, "bare_ionisation_energy_eV": 6.48, "bare_electron_affinity_eV": 4.25}, "fit": "5 cells of RbHgF₃(100) on 2 of Cs₂ZrCl₆(100), with [02-1] along [001], in 106.4 Å² and 197 atoms; the film is strained by +1.9% and +1.9% in the plane and −1.2% along its normal", "values": {"valence_offset_eV": 1.01, "conduction_offset_eV": -1.69, "work_of_separation_J_per_m2": 0.42, "shortest_distance_across_A": 2.49, "interface_dipole_eV": 0.87, "alignment": "straddling (type I), with the lower conduction edge in RbHgF₃ and the higher valence edge in RbHgF₃"}, "standard_errors": {}, "definitions": {"valence_offset_eV": "The film's valence edge less the substrate's.", "conduction_offset_eV": "The film's conduction edge less the substrate's.", "work_of_separation_J_per_m2": "The energy to part the interface into two relaxed slabs, with the film still strained.", "shortest_distance_across_A": "The shortest distance between an atom of the substrate and one of the film.", "interface_dipole_eV": "How far joining raises the film's levels against the substrate's, from where a common vacuum level puts them."}, "search": ["the learned potential PET-MAD, with D3's dispersion, relaxed 32 placings of 2 pairs of endings, and has a work of separation of 0.39 J/m² for this one", "Cs₂ZrCl₆ ends, before relaxing and in one cell of its face, in CsCl, ZrCl₄ at 2.6 Å", "RbHgF₃ ends, before relaxing and in one cell of its face, in HgF₂, RbF at 2.3 Å"], "other_endings": ["in the same DFT with RbHgF₃ ending in RbF, HgF₂ at 2.3 Å, which ranks 0.20 J/m² behind: valence offset +0.43 eV, conduction offset −2.27 eV, dipole +0.04 eV and work of separation 0.21 J/m²"], "bonding": "shortest distance across 2.49 Å (Hg–Cl, the film's atom first); contacts within 1.17 times their covalent radii and 0.7 Å of both atoms' shortest: Hg–Cl 1.9 per nm² at 2.49–2.51 Å, F–Cs 7.5 per nm² at 2.87–3.39 Å", "structure": {"cell_A": [[7.295, 7.295, 0.0], [-7.295, 7.295, 0.0], [0.0, 0.0, 56.0]], "symbols": "Cs Cl Zr Cl Cl Cl Cl Cl Cs Cs Cl Zr Cl Cl Cl Cl Cl Cs Cs Cl Zr Cl Cl Cl Cl Cl Cs Cs Cl Zr Cl Cl Cl Cl Cl Cs Cs Cl Zr Cl Cl Cl Cl Cl Cs Cs Cl Zr Cl Cl Cl Cl Cl Cs Cs Cl Zr Cl Cl Cl Cl Cl Cs Cs Cl Zr Cl Cl Cl Cl Cl Cs Rb F Hg F F Rb F Hg F F Rb F Hg F F Rb F Hg F F Rb F Hg F F Rb F Hg F F Rb F Hg F F Rb F Hg F F Rb F Hg F F Rb F Hg F F Rb F Hg F F Rb F Hg F F Rb F Hg F F Rb F Hg F F Rb F Hg F F Rb F Hg F F Rb F Hg F F Rb F Hg F F Rb F Hg F F Rb F Hg F F Rb F Hg F F Rb F Hg F F Rb F Hg F F Rb F Hg F F Rb F Hg F F", "substrate_atoms": 72, "positions_from_the_learned_potential_A": [[-3.66, 7.29, 6.91], [3.64, 3.64, 6.67], [-3.64, 10.94, 9.17], [1.9, 5.39, 9.19], [-1.91, 9.19, 9.18], [-5.38, 9.19, 9.2], [5.39, 5.4, 9.18], [-3.64, 10.94, 11.64], [0.01, 3.65, 11.77], [-3.65, 7.29, 11.82], [-0.0, 14.59, 11.93], [0.0, 0.0, 14.4], [-1.75, 9.05, 14.4], [1.75, 5.55, 14.4], [-1.75, 12.84, 14.4], [1.75, 1.75, 14.4], [-0.0, 0.0, 16.88], [-3.65, 7.3, 16.98], [-0.0, 3.65, 16.98], [3.65, 3.65, 17.09], [3.65, 3.65, 19.56], [1.9, 5.4, 19.56], [-1.9, 9.19, 19.56], [1.9, 1.9, 19.56], [5.4, 5.4, 19.56], [-3.62, 10.92, 22.03], [-0.04, 3.6, 22.15], [-3.67, 7.3, 22.27], [0.03, 14.55, 22.36], [0.01, 0.08, 24.82], [-1.68, 9.0, 24.91], [1.77, 5.51, 24.37], [-1.66, 12.83, 24.93], [1.73, 1.81, 24.82], [-0.03, 0.26, 27.38], [3.26, 4.28, 27.15], [3.63, 7.29, 6.91], [3.64, 10.94, 6.67], [-3.64, 3.65, 9.17], [1.9, 12.69, 9.19], [5.39, 9.19, 9.18], [1.91, 9.19, 9.2], [-1.91, 5.4, 9.18], [-3.64, 3.65, 11.64], [0.01, 10.94, 11.77], [3.65, 7.29, 11.82], [-0.0, 7.29, 11.93], [-0.0, 7.3, 14.4], [-1.75, 1.75, 14.4], [1.75, 12.84, 14.4], [-1.75, 5.55, 14.4], [1.75, 9.05, 14.4], [0.0, 7.3, 16.88], [3.65, 7.3, 16.98], [-0.0, 10.94, 16.98], [3.65, 10.94, 17.09], [3.65, 10.94, 19.56], [-5.4, 5.4, 19.56], [5.4, 9.19, 19.56], [1.9, 9.19, 19.56], [-1.9, 5.4, 19.56], [-3.66, 3.66, 22.03], [0.01, 10.96, 22.24], [3.71, 7.3, 22.16], [-0.13, 7.35, 22.2], [0.02, 7.21, 24.63], [5.53, 9.03, 24.71], [-5.53, 5.64, 24.91], [-1.71, 5.52, 24.74], [1.79, 8.94, 24.63], [0.23, 7.01, 27.17], [0.45, 10.65, 27.27], [-1.21, 6.07, 48.85], [0.24, 3.17, 49.33], [0.26, 3.16, 47.15], [0.98, 5.35, 47.01], [-1.93, 3.88, 47.02], [-1.2, 6.07, 44.79], [0.27, 3.16, 44.91], [0.27, 3.15, 42.68], [1.0, 5.34, 42.68], [-1.92, 3.88, 42.68], [-1.19, 6.07, 40.44], [0.27, 3.15, 40.44], [0.27, 3.15, 38.2], [1.0, 5.34, 38.2], [-1.92, 3.88, 38.2], [-1.19, 6.07, 35.96], [0.27, 3.15, 35.96], [0.27, 3.15, 33.72], [1.0, 5.34, 33.72], [-1.92, 3.88, 33.72], [-0.97, 5.96, 31.62], [0.63, 3.48, 31.56], [0.18, 2.87, 29.36], [1.04, 4.65, 28.9], [-2.09, 3.85, 29.56], [3.17, 4.61, 48.85], [-2.67, 9.01, 49.33], [-2.66, 8.99, 47.15], [-1.94, 11.19, 47.01], [-4.85, 9.71, 47.02], [3.18, 4.61, 44.79], [-2.65, 8.99, 44.91], [-2.65, 8.99, 42.68], [-1.92, 11.18, 42.68], [-4.84, 9.72, 42.68], [3.19, 4.61, 40.44], [-2.65, 8.99, 40.44], [-2.65, 8.99, 38.2], [-1.92, 11.18, 38.2], [-4.84, 9.72, 38.2], [3.19, 4.61, 35.96], [-2.65, 8.99, 35.96], [-2.65, 8.99, 33.72], [-1.92, 11.18, 33.72], [-4.84, 9.72, 33.72], [3.25, 4.67, 31.61], [-2.78, 9.47, 31.57], [-2.57, 8.8, 29.36], [-1.74, 11.37, 29.0], [-4.53, 9.34, 28.96], [4.63, 8.99, 48.85], [6.08, 6.09, 49.33], [-1.2, 13.37, 47.15], [-0.48, 0.97, 47.01], [3.9, 6.8, 47.02], [4.64, 8.99, 44.79], [-1.19, 13.37, 44.91], [-1.19, 13.37, 42.68], [-0.46, 0.97, 42.68], [3.92, 6.8, 42.68], [4.65, 8.99, 40.44], [-1.19, 13.37, 40.44], [-1.19, 13.37, 38.2], [-0.46, 0.97, 38.2], [3.92, 6.8, 38.2], [4.65, 8.99, 35.96], [-1.19, 13.37, 35.96], [-1.19, 13.37, 33.72], [-0.46, 0.97, 33.72], [3.92, 6.8, 33.72], [4.31, 9.0, 31.56], [-1.23, 13.18, 31.41], [6.14, 6.22, 29.21], [-0.57, 1.12, 30.15], [3.78, 6.54, 29.22], [-5.58, 7.53, 48.85], [-4.13, 4.63, 49.33], [-4.12, 4.62, 47.15], [-3.4, 6.81, 47.01], [0.98, 12.63, 47.02], [-5.58, 7.53, 44.79], [-4.11, 4.62, 44.91], [-4.11, 4.61, 42.68], [-3.38, 6.8, 42.68], [1.0, 12.64, 42.68], [-5.57, 7.53, 40.44], [-4.11, 4.61, 40.44], [-4.11, 4.61, 38.2], [-3.38, 6.8, 38.2], [1.0, 12.64, 38.2], [-5.57, 7.53, 35.96], [-4.11, 4.61, 35.96], [-4.11, 4.61, 33.72], [-3.38, 6.8, 33.72], [1.0, 12.64, 33.72], [-5.47, 7.57, 31.67], [2.85, 11.49, 31.6], [-4.0, 4.67, 29.39], [-3.22, 6.71, 30.2], [1.29, 12.6, 29.25], [0.25, 10.45, 48.85], [1.7, 7.55, 49.33], [1.72, 7.54, 47.15], [2.44, 9.73, 47.01], [-0.47, 8.26, 47.02], [0.26, 10.45, 44.79], [1.73, 7.53, 44.91], [1.73, 7.53, 42.68], [2.46, 9.72, 42.68], [-0.46, 8.26, 42.68], [0.27, 10.45, 40.44], [1.73, 7.53, 40.44], [1.73, 7.53, 38.2], [2.46, 9.72, 38.2], [-0.46, 8.26, 38.2], [0.27, 10.45, 35.96], [1.73, 7.53, 35.96], [1.73, 7.53, 33.72], [2.46, 9.72, 33.72], [-0.46, 8.26, 33.72], [0.17, 10.55, 31.59], [1.74, 7.26, 31.38], [1.72, 7.48, 29.14], [2.34, 9.62, 29.28], [-0.54, 8.5, 29.67]], "relaxed_positions_A": [[-3.66, 7.29, 6.91], [3.64, 3.64, 6.67], [-3.64, 10.94, 9.17], [1.9, 5.39, 9.19], [-1.91, 9.19, 9.18], [-5.38, 9.19, 9.2], [5.39, 5.4, 9.18], [-3.64, 10.94, 11.64], [0.01, 3.65, 11.77], [-3.65, 7.29, 11.82], [-0.0, 14.59, 11.93], [0.0, 0.0, 14.4], [-1.75, 9.05, 14.4], [1.75, 5.55, 14.4], [-1.75, 12.84, 14.4], [1.75, 1.75, 14.4], [0.0, 0.0, 16.88], [-3.65, 7.3, 16.98], [0.0, 3.65, 16.98], [3.65, 3.65, 17.09], [3.65, 3.65, 19.56], [1.9, 5.4, 19.56], [-1.9, 9.19, 19.56], [1.9, 1.9, 19.56], [5.4, 5.4, 19.56], [-3.62, 10.92, 22.04], [-0.04, 3.6, 22.14], [-3.68, 7.3, 22.24], [0.02, 14.56, 22.33], [-0.0, 0.07, 24.79], [-1.67, 9.01, 24.92], [1.77, 5.52, 24.37], [-1.66, 12.81, 24.92], [1.72, 1.8, 24.83], [-0.01, 0.21, 27.36], [3.25, 4.26, 27.11], [3.63, 7.29, 6.91], [3.64, 10.94, 6.67], [-3.64, 3.65, 9.17], [1.9, 12.69, 9.19], [5.39, 9.19, 9.18], [1.91, 9.19, 9.2], [-1.91, 5.4, 9.18], [-3.64, 3.65, 11.64], [0.01, 10.94, 11.77], [3.65, 7.29, 11.82], [-0.0, 7.29, 11.93], [0.0, 7.3, 14.4], [-1.75, 1.75, 14.4], [1.75, 12.84, 14.4], [-1.75, 5.55, 14.4], [1.75, 9.05, 14.4], [0.0, 7.3, 16.88], [3.65, 7.3, 16.98], [0.0, 10.94, 16.98], [3.65, 10.94, 17.09], [3.65, 10.94, 19.56], [-5.4, 5.4, 19.56], [5.4, 9.19, 19.56], [1.9, 9.19, 19.56], [-1.9, 5.4, 19.56], [-3.65, 3.66, 22.04], [0.01, 10.97, 22.21], [3.71, 7.31, 22.13], [-0.12, 7.38, 22.17], [0.02, 7.23, 24.6], [5.52, 9.01, 24.71], [-5.53, 5.63, 24.86], [-1.7, 5.53, 24.72], [1.8, 8.95, 24.63], [0.23, 7.0, 27.17], [0.45, 10.67, 27.25], [-1.21, 6.08, 48.8], [0.24, 3.18, 49.28], [0.26, 3.16, 47.1], [0.98, 5.36, 46.96], [-1.94, 3.88, 46.97], [-1.2, 6.07, 44.73], [0.26, 3.16, 44.86], [0.27, 3.16, 42.63], [1.0, 5.35, 42.63], [-1.92, 3.89, 42.63], [-1.19, 6.08, 40.39], [0.27, 3.16, 40.39], [0.27, 3.16, 38.15], [1.0, 5.35, 38.15], [-1.92, 3.89, 38.15], [-1.19, 6.08, 35.91], [0.27, 3.16, 35.91], [0.27, 3.16, 33.67], [1.0, 5.35, 33.67], [-1.92, 3.89, 33.67], [-0.99, 5.97, 31.59], [0.63, 3.52, 31.52], [0.2, 2.87, 29.35], [1.07, 4.67, 28.92], [-2.06, 3.84, 29.58], [3.17, 4.62, 48.8], [-2.68, 9.01, 49.28], [-2.66, 9.0, 47.1], [-1.94, 11.19, 46.96], [-4.85, 9.72, 46.97], [3.18, 4.62, 44.73], [-2.65, 9.0, 44.86], [-2.65, 9.0, 42.63], [-1.92, 11.18, 42.63], [-4.84, 9.73, 42.63], [3.18, 4.62, 40.39], [-2.65, 9.0, 40.39], [-2.65, 9.0, 38.15], [-1.92, 11.18, 38.15], [-4.84, 9.73, 38.15], [3.18, 4.62, 35.91], [-2.65, 9.0, 35.91], [-2.65, 9.0, 33.67], [-1.92, 11.18, 33.67], [-4.84, 9.73, 33.67], [3.24, 4.67, 31.58], [-2.77, 9.48, 31.52], [-2.57, 8.83, 29.34], [-1.76, 11.37, 28.99], [-4.55, 9.35, 28.99], [4.63, 9.0, 48.8], [6.08, 6.09, 49.28], [-1.2, 13.38, 47.1], [-0.48, 0.98, 46.96], [3.9, 6.8, 46.97], [4.63, 8.99, 44.73], [-1.19, 13.38, 44.86], [-1.19, 13.37, 42.63], [-0.46, 0.97, 42.63], [3.91, 6.81, 42.63], [4.64, 9.0, 40.39], [-1.19, 13.37, 40.39], [-1.19, 13.37, 38.15], [-0.46, 0.97, 38.15], [3.91, 6.81, 38.15], [4.64, 9.0, 35.91], [-1.19, 13.37, 35.91], [-1.19, 13.37, 33.67], [-0.46, 0.97, 33.67], [3.91, 6.81, 33.67], [4.33, 8.99, 31.53], [-1.26, 13.16, 31.37], [6.14, 6.22, 29.18], [-0.56, 1.11, 30.14], [3.79, 6.57, 29.22], [-5.59, 7.54, 48.8], [-4.14, 4.64, 49.28], [-4.12, 4.62, 47.1], [-3.4, 6.81, 46.96], [0.98, 12.64, 46.97], [-5.58, 7.53, 44.73], [-4.11, 4.62, 44.86], [-4.11, 4.62, 42.63], [-3.38, 6.81, 42.63], [1.0, 12.64, 42.63], [-5.57, 7.54, 40.39], [-4.11, 4.62, 40.39], [-4.11, 4.62, 38.15], [-3.38, 6.81, 38.15], [1.0, 12.64, 38.15], [-5.57, 7.54, 35.91], [-4.11, 4.62, 35.91], [-4.11, 4.62, 33.67], [-3.38, 6.81, 33.67], [1.0, 12.64, 33.67], [-5.47, 7.53, 31.64], [2.85, 11.48, 31.56], [-4.01, 4.64, 29.38], [-3.23, 6.71, 30.09], [1.26, 12.58, 29.31], [0.25, 10.46, 48.8], [1.7, 7.55, 49.28], [1.72, 7.54, 47.1], [2.44, 9.73, 46.96], [-0.48, 8.26, 46.97], [0.26, 10.45, 44.73], [1.72, 7.54, 44.86], [1.72, 7.54, 42.63], [2.45, 9.73, 42.63], [-0.46, 8.27, 42.63], [0.27, 10.46, 40.39], [1.72, 7.54, 40.39], [1.72, 7.54, 38.15], [2.45, 9.73, 38.15], [-0.46, 8.27, 38.15], [0.27, 10.46, 35.91], [1.72, 7.54, 35.91], [1.72, 7.54, 33.67], [2.45, 9.73, 33.67], [-0.46, 8.27, 33.67], [0.17, 10.56, 31.57], [1.75, 7.28, 31.33], [1.72, 7.49, 29.11], [2.37, 9.63, 29.26], [-0.54, 8.52, 29.67]], "largest_force_eV_per_A": 0.072}, "notes_on_the_results": {"warnings": ["The interface has rearranged, moving an atom of Cs in Cs₂ZrCl₆ by 3.3 Å. The work includes that, and another search could end elsewhere."]}, "run_times": ["structure search with the learned potential PET-MAD and D3 (197 atoms): 732 s on 16 vCPUs (AMD EPYC).", "r²SCAN+rVV10 potentials and edges of a bulk crystal in our DFT code, 2 runs (5 to 9 atoms): 4 to 8 s each on 16 vCPUs (AMD EPYC).", "HSE06 band edges of a bulk crystal in our DFT code, 2 runs (5 to 9 atoms): 5 to 10 s each on 16 vCPUs (AMD EPYC).", "r²SCAN+rVV10 relaxation of a slab in our DFT code, 5 runs (72 to 197 atoms): 81 to 744 s each on 16 vCPUs (AMD EPYC, Intel Xeon).", "r²SCAN+rVV10 single point of a slab in our DFT code, 5 runs (72 to 197 atoms): 19 to 188 s each on 16 vCPUs (AMD EPYC)."]}